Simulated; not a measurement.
{"material": "Pnma BiCuS₂(100) on C2/c Bi₂Ti₄O₁₁(100)", "family": "junctions of semiconductors and insulators", "design": {"substrate": "Bi2Ti4O11", "film": "BiCuS2", "fit": 1}, "method": "One abrupt interface between two stoichiometric slabs in vacuum, at 0 K, with the film strained to the substrate. Indices are on the axes of each space group's standard setting. Each crystal was relaxed beforehand in r²SCAN+rVV10 in VASP. The learned potential PET-MAD ranked its faces and endings, and with D3 chose the arrangement, and but for magnetic metals and some other magnets set the film's thinning and inner displacements and each slab's far face, which DFT holds as they are. r²SCAN+rVV10 in our DFT code (PAW, 480 eV, dipole correction) relaxed up to 6 Å on each side of the interface, and the same atoms of each slab alone, for up to three pairs of endings. The values are those of the pair with the highest work of separation less the cost of its two cuts, which is the potential's less what the bare slabs gain in DFT. Band edges are those of the unstrained bulk crystals in HSE06, plus any spin–orbit shift, lined up by the atoms' potentials in each slab's middle, and followed to the interface along any field there. The spin–orbit shifts of Bi₂Ti₄O₁₁ and BiCuS₂ are HSE06's own, on that build. They're how far the whole zone's edges move, against the mean potential, when the coupling is turned on.", "check_against_measurements": {"summary": "The valence offsets were compared with published measurements on 103 pairs, whatever face was measured, and the conduction offsets on 40, many of them derived from measured gaps. They were 0.91 and 0.93 eV off (root mean square). Half of the valence offsets were within 0.38 eV, but 19 missed by over 1 eV, and the worst by 3.9 eV. Sorted afterwards, those with a face that is said to be made neutral by a partly filled plane, or with a warning of a field, did no better than predicting no change, and those with a gap of over 6 eV were about 1.2 eV off. The work and the dipole are unchecked. About a fifth of the library was added after this comparison: most of its magnets, ordered alloys and semimetals, every crystal of over 24 atoms, and those with Pr, Nd or a noble gas.", "properties": {"valence offset": {"bar": "missed, with a mean error in a change of 0.92 eV, against a bar of 0.35 and 1.76 for predicting no change", "least_change_taken_as_resolved": "0.95 eV"}, "conduction offset": {"bar": "missed, with a mean error in a change of 0.70 eV, against a bar of 0.35 and 1.42 for predicting no change", "least_change_taken_as_resolved": "0.95 eV"}}}, "known_limit": "Our DFT code often warns that a k-mesh, which is shifted off Γ, lacks the crystal's symmetry. For 107 bulk crystals with that warning, the HSE06 gaps were within 0.1 eV of VASP's. Its effect on the slabs is untested.", "warnings": ["Only those faces of Bi₂Ti₄O₁₁ that have small cells were tried, so it may have one of lower energy.", "Nothing tests how far the two crystals would react in time, or whether this interface could be grown. Other faces, endings or oxygen contents can give very different values."], "caution": "Some of these results are doubtful; see the notes after them.", "substrate": {"formula": "Bi2Ti4O11", "space_group": "C2/c", "lattice_lengths_A": [14.6, 3.801, 14.941], "face": "(100)", "cells_in_the_ending": 1, "outer_planes_before_relaxing": "BiO, O at 0.8 Å, O at 1.3 Å, BiO at 2.1 Å (the cut goes through a plane of Bi₂O₂, and leaves it partly filled, with BiO)", "on_the_relaxed_bare_face": "each element's outermost atom lies at a depth of 0.0 Å for O, 0.1 Å for Bi and 2.5 Å for Ti", "hse06_gap_eV": 3.54, "r2scan_rvv10_gap_without_spin_orbit_coupling_eV": 2.52, "spin_orbit_coupling_included": true, "bare_ionisation_energy_eV": 6.97, "bare_electron_affinity_eV": 3.44}, "film": {"formula": "BiCuS2", "space_group": "Pnma", "lattice_lengths_A": [6.179, 3.892, 14.384], "face": "(100)", "cells_in_the_ending": 1, "outer_planes_before_relaxing": "S₂, Bi₂Cu₂ at 0.8 Å, S₂ at 1.5 Å", "on_the_relaxed_bare_face": "each element's outermost atom lies at a depth of 0.0 Å for S, 0.3 Å for Bi and 1.2 Å for Cu", "note": "The lattice lengths are the unstrained crystal's, and the bare levels the strained film's.", "hse06_gap_eV": 1.08, "r2scan_rvv10_gap_without_spin_orbit_coupling_eV": 0.73, "spin_orbit_coupling_included": true, "bare_ionisation_energy_eV": 4.77, "bare_electron_affinity_eV": 3.69}, "fit": "1 cell of BiCuS₂(100) on 1 of Bi₂Ti₄O₁₁(100), with [010] along [010], in 56.8 Å² and 166 atoms; the film is strained by +3.9% and −2.3% in the plane and −0.4% along its normal", "values": {"valence_offset_eV": 2.27, "conduction_offset_eV": -0.19, "work_of_separation_J_per_m2": 0.53, "shortest_distance_across_A": 2.19, "interface_dipole_eV": 0.06, "alignment": "straddling (type I), with the lower conduction edge in BiCuS₂ and the higher valence edge in BiCuS₂"}, "standard_errors": {}, "definitions": {"valence_offset_eV": "The film's valence edge less the substrate's.", "conduction_offset_eV": "The film's conduction edge less the substrate's.", "work_of_separation_J_per_m2": "The energy to part the interface into two relaxed slabs, with the film still strained.", "shortest_distance_across_A": "The shortest distance between an atom of the substrate and one of the film.", "interface_dipole_eV": "How far joining raises the film's levels against the substrate's, from where a common vacuum level puts them."}, "search": ["the learned potential PET-MAD, with D3's dispersion, relaxed 32 placings, and has a work of separation of 0.64 J/m² for this one", "Bi₂Ti₄O₁₁ ends, before relaxing and in one cell of its face, in BiO, O at 0.8 Å, O at 1.3 Å, BiO at 2.1 Å (the cut goes through a plane of Bi₂O₂, and leaves it partly filled, with BiO)", "BiCuS₂ ends, before relaxing and in one cell of its face, in S₂, Bi₂Cu₂ at 0.8 Å, S₂ at 1.5 Å"], "other_endings": [], "bonding": "shortest distance across 2.19 Å (Bi–O, the film's atom first); contacts within 1.17 times their covalent radii and 0.7 Å of both atoms' shortest: Bi–O 1.8 per nm² at 2.19 Å, S–Bi 1.8 per nm² at 2.75 Å, S–Ti 1.8 per nm² at 3.06 Å, Cu–Bi 1.8 per nm² at 3.22 Å", "structure": {"cell_A": [[3.801, 0.0, 0.0], [0.0, 14.941, 0.0], [0.0, 0.0, 61.44]], "symbols": "Bi O O O O Bi Ti Ti O O O O Ti Ti O O O O O O Ti Ti O O O O Ti Ti Bi Bi O O O O O O O O Bi Bi Ti Ti O O O O Ti Ti O O O O O O Ti Ti O O O O Ti Ti Bi Bi O O O O O O O O Bi Bi Ti Ti O O O O Ti Ti O O O O O O Ti Ti O O O O Ti Ti Bi O O O O Bi S S Bi Cu Cu Bi S S S S Bi Cu Cu Bi S S S S Bi Cu Cu Bi S S S S Bi Cu Cu Bi S S S S Bi Cu Cu Bi S S S S Bi Cu Cu Bi S S S S Bi Cu Cu Bi S S S S Bi Cu Cu Bi S S", "substrate_atoms": 102, "positions_from_the_learned_potential_A": [[2.53, 13.51, 7.05], [0.9, 12.09, 6.94], [0.99, 0.03, 7.73], [2.89, 9.57, 8.16], [2.82, 12.54, 8.92], [0.7, 11.03, 8.75], [2.82, 8.24, 9.42], [0.94, 0.49, 9.49], [2.86, 0.28, 9.65], [0.94, 7.75, 9.34], [2.84, 6.33, 10.24], [0.95, 13.8, 10.48], [2.84, 13.6, 10.82], [0.95, 6.22, 10.76], [2.84, 9.29, 10.84], [0.96, 2.05, 10.51], [2.93, 11.91, 11.54], [0.91, 4.56, 11.52], [0.94, 7.16, 12.26], [2.85, 14.48, 12.38], [0.95, 2.81, 12.12], [2.84, 10.31, 12.38], [0.96, 10.12, 12.72], [2.85, 2.56, 12.55], [0.94, 1.19, 13.56], [2.86, 8.66, 13.56], [0.98, 8.39, 13.67], [2.82, 0.92, 13.67], [0.69, 12.9, 14.12], [3.11, 5.43, 14.12], [0.98, 3.97, 14.21], [2.82, 11.44, 14.21], [0.9, 6.82, 14.89], [2.9, 14.29, 14.89], [1.0, 9.3, 15.46], [2.8, 1.83, 15.46], [0.92, 12.15, 16.14], [2.88, 4.68, 16.14], [1.21, 3.22, 16.23], [2.6, 10.69, 16.23], [0.92, 7.73, 16.69], [2.88, 0.26, 16.69], [0.96, 14.93, 16.79], [2.84, 7.46, 16.79], [0.94, 6.0, 17.66], [2.86, 13.47, 17.66], [0.95, 13.27, 18.03], [2.85, 5.8, 18.03], [0.95, 9.02, 18.04], [2.85, 1.55, 18.04], [1.04, 11.6, 18.82], [2.76, 4.13, 18.82], [2.85, 6.71, 19.6], [0.95, 14.18, 19.6], [2.85, 2.46, 19.61], [0.95, 9.93, 19.61], [2.86, 9.73, 19.98], [0.94, 2.26, 19.98], [2.84, 0.79, 20.85], [0.96, 8.26, 20.85], [2.88, 7.99, 20.96], [0.92, 0.52, 20.96], [2.6, 12.51, 21.41], [1.21, 5.04, 21.41], [2.88, 3.58, 21.5], [0.92, 11.05, 21.5], [2.8, 6.43, 22.18], [1.0, 13.9, 22.18], [2.9, 8.91, 22.75], [0.9, 1.44, 22.75], [2.82, 11.75, 23.43], [0.98, 4.28, 23.43], [3.11, 2.83, 23.52], [0.69, 10.3, 23.52], [2.82, 7.34, 23.98], [0.98, 14.81, 23.98], [2.86, 14.54, 24.16], [0.93, 7.09, 24.08], [2.84, 5.63, 24.97], [0.95, 13.08, 25.0], [2.84, 12.84, 25.39], [0.96, 5.43, 25.27], [2.84, 8.55, 25.41], [0.97, 1.21, 25.31], [2.86, 11.14, 26.11], [0.84, 3.81, 26.06], [0.93, 6.41, 26.88], [2.87, 13.67, 27.02], [1.0, 2.1, 26.85], [2.82, 9.49, 26.89], [0.92, 9.38, 27.41], [2.89, 1.94, 27.23], [0.98, 0.56, 28.09], [2.82, 7.97, 28.33], [0.95, 7.54, 28.29], [2.88, 0.15, 28.1], [3.17, 4.7, 28.46], [1.04, 3.35, 28.6], [0.72, 6.14, 29.53], [2.85, 14.8, 29.89], [2.97, 3.76, 30.42], [1.1, 2.61, 30.66], [3.01, 2.98, 54.5], [1.11, 14.48, 53.84], [1.11, 4.65, 53.83], [1.11, 8.79, 52.97], [3.01, 1.06, 53.37], [3.0, 12.49, 54.18], [3.01, 7.57, 53.01], [1.11, 11.0, 52.9], [3.01, 1.1, 51.13], [1.11, 4.36, 51.28], [1.11, 14.25, 50.68], [1.11, 10.76, 50.63], [3.01, 3.31, 50.48], [3.01, 6.88, 50.55], [3.01, 11.85, 49.87], [1.11, 8.61, 49.8], [3.01, 3.11, 48.22], [1.11, 14.8, 48.14], [1.12, 4.86, 47.57], [1.11, 8.4, 47.51], [3.01, 0.94, 47.42], [3.01, 12.33, 47.35], [3.01, 7.33, 46.79], [1.11, 10.59, 46.71], [3.01, 1.08, 45.14], [1.11, 4.34, 45.06], [1.11, 14.28, 44.49], [1.11, 10.74, 44.43], [3.01, 3.26, 44.34], [3.01, 6.81, 44.28], [3.01, 11.81, 43.71], [1.11, 8.55, 43.63], [3.01, 3.11, 42.06], [1.11, 14.8, 41.98], [1.12, 4.86, 41.41], [1.11, 8.4, 41.35], [3.01, 0.94, 41.26], [3.01, 12.33, 41.2], [3.01, 7.33, 40.64], [1.11, 10.59, 40.55], [3.01, 1.08, 38.98], [1.11, 4.34, 38.91], [1.11, 14.28, 38.34], [1.11, 10.74, 38.28], [3.01, 3.26, 38.18], [3.01, 6.81, 38.13], [3.01, 11.81, 37.55], [1.11, 8.55, 37.48], [3.03, 3.15, 35.9], [1.12, 14.79, 35.83], [1.12, 5.0, 35.37], [1.13, 8.31, 35.19], [3.04, 0.91, 35.09], [2.99, 12.28, 34.96], [3.04, 7.24, 34.39], [1.1, 10.49, 34.52], [2.82, 0.83, 32.83], [1.17, 4.35, 32.88], [0.5, 14.11, 31.36], [0.95, 10.65, 32.24], [3.12, 3.02, 33.26], [3.07, 6.92, 31.71], [2.91, 12.0, 31.85], [1.12, 8.67, 31.18]], "relaxed_positions_A": [[2.53, 13.51, 7.05], [0.9, 12.09, 6.94], [0.99, 0.03, 7.73], [2.89, 9.57, 8.16], [2.82, 12.54, 8.92], [0.7, 11.03, 8.75], [2.82, 8.24, 9.42], [0.94, 0.49, 9.49], [2.86, 0.28, 9.65], [0.94, 7.75, 9.34], [2.84, 6.33, 10.24], [0.95, 13.8, 10.48], [2.84, 13.6, 10.82], [0.95, 6.22, 10.76], [2.84, 9.29, 10.84], [0.96, 2.05, 10.51], [2.93, 11.91, 11.54], [0.91, 4.56, 11.52], [0.94, 7.16, 12.26], [2.85, 14.48, 12.38], [0.95, 2.81, 12.12], [2.84, 10.31, 12.38], [0.96, 10.12, 12.72], [2.85, 2.56, 12.55], [0.94, 1.19, 13.56], [2.86, 8.66, 13.56], [0.98, 8.39, 13.67], [2.82, 0.92, 13.67], [0.69, 12.9, 14.12], [3.11, 5.43, 14.12], [0.98, 3.97, 14.21], [2.82, 11.44, 14.21], [0.9, 6.82, 14.89], [2.9, 14.29, 14.89], [1.0, 9.3, 15.46], [2.8, 1.83, 15.46], [0.92, 12.15, 16.14], [2.88, 4.68, 16.14], [1.21, 3.22, 16.23], [2.6, 10.69, 16.23], [0.92, 7.73, 16.69], [2.88, 0.26, 16.69], [0.96, 14.93, 16.79], [2.84, 7.46, 16.79], [0.94, 6.0, 17.66], [2.86, 13.47, 17.66], [0.95, 13.27, 18.03], [2.85, 5.8, 18.03], [0.95, 9.02, 18.04], [2.85, 1.55, 18.04], [1.04, 11.6, 18.82], [2.76, 4.13, 18.82], [2.85, 6.71, 19.6], [0.95, 14.18, 19.6], [2.85, 2.46, 19.61], [0.95, 9.93, 19.61], [2.86, 9.73, 19.98], [0.94, 2.26, 19.98], [2.84, 0.79, 20.85], [0.96, 8.26, 20.85], [2.88, 7.99, 20.96], [0.92, 0.52, 20.96], [2.6, 12.51, 21.41], [1.21, 5.04, 21.41], [2.88, 3.58, 21.5], [0.92, 11.05, 21.5], [2.8, 6.43, 22.18], [1.0, 13.9, 22.18], [2.9, 8.91, 22.75], [0.9, 1.44, 22.75], [2.82, 11.75, 23.43], [0.98, 4.28, 23.43], [3.11, 2.83, 23.52], [0.69, 10.3, 23.52], [2.82, 7.34, 23.98], [0.98, 14.81, 23.98], [2.86, 14.53, 24.14], [0.94, 7.09, 24.05], [2.84, 5.63, 24.95], [0.95, 13.08, 24.99], [2.84, 12.84, 25.4], [0.95, 5.44, 25.3], [2.84, 8.54, 25.4], [0.97, 1.21, 25.28], [2.87, 11.12, 26.07], [0.85, 3.81, 26.06], [0.93, 6.44, 26.86], [2.87, 13.65, 27.01], [1.0, 2.1, 26.87], [2.83, 9.48, 26.89], [0.92, 9.38, 27.4], [2.88, 1.93, 27.23], [0.98, 0.52, 28.04], [2.82, 7.98, 28.32], [0.95, 7.53, 28.32], [2.88, 0.14, 28.1], [3.16, 4.64, 28.51], [1.03, 3.3, 28.61], [0.75, 6.11, 29.49], [2.87, 14.85, 29.88], [2.97, 3.72, 30.44], [1.1, 2.59, 30.76], [2.98, 3.0, 54.52], [1.08, 14.5, 53.86], [1.08, 4.68, 53.85], [1.08, 8.82, 52.98], [2.98, 1.09, 53.39], [2.97, 12.52, 54.2], [2.98, 7.59, 53.03], [1.08, 11.03, 52.92], [2.98, 1.12, 51.15], [1.08, 4.39, 51.3], [1.08, 14.27, 50.7], [1.08, 10.78, 50.64], [2.98, 3.33, 50.49], [2.98, 6.9, 50.57], [2.98, 11.87, 49.89], [1.08, 8.63, 49.81], [2.98, 3.14, 48.23], [1.08, 14.82, 48.16], [1.09, 4.89, 47.59], [1.08, 8.43, 47.53], [2.98, 0.96, 47.44], [2.98, 12.36, 47.37], [2.98, 7.35, 46.81], [1.08, 10.61, 46.73], [2.98, 1.11, 45.16], [1.08, 4.37, 45.08], [1.08, 14.3, 44.51], [1.08, 10.76, 44.45], [2.98, 3.29, 44.35], [2.98, 6.84, 44.3], [2.98, 11.84, 43.72], [1.08, 8.58, 43.65], [2.98, 3.14, 42.08], [1.08, 14.82, 42.0], [1.09, 4.89, 41.43], [1.08, 8.43, 41.37], [2.98, 0.96, 41.28], [2.98, 12.36, 41.22], [2.98, 7.35, 40.65], [1.08, 10.61, 40.57], [2.98, 1.11, 39.0], [1.08, 4.37, 38.92], [1.08, 14.3, 38.35], [1.08, 10.76, 38.29], [2.98, 3.29, 38.2], [2.98, 6.84, 38.14], [2.98, 11.84, 37.57], [1.08, 8.58, 37.49], [2.99, 3.21, 35.92], [1.09, 14.82, 35.84], [1.1, 5.05, 35.39], [1.1, 8.36, 35.23], [3.01, 0.99, 35.11], [2.96, 12.31, 35.02], [3.0, 7.28, 34.38], [1.07, 10.53, 34.51], [2.81, 0.86, 32.83], [1.13, 4.36, 32.88], [0.48, 14.09, 31.37], [0.89, 10.67, 32.23], [3.08, 3.04, 33.38], [3.0, 6.97, 31.75], [2.87, 11.99, 31.72], [1.07, 8.72, 31.14]], "largest_force_eV_per_A": 0.016}, "notes_on_the_results": {"warnings": ["Bi₂Ti₄O₁₁'s bare levels, and so the dipole, are those of its partly filled plane, and may be far from a real surface's. So may the line-up, where the crystals hardly bond.", "Alone, the slab of BiCuS₂ has states deep in its gap, as a face that isn't fully reconstructed does. Its bare levels, the dipole and the work may therefore be far from a real surface's, and so may the line-up where the crystals hardly bond.", "The joined cell has rearranged, moving an atom of Cu in BiCuS₂ by 1.4 Å, and another search could end elsewhere.", "The crystals have begun to react or mix, and the values include that. These atoms have lost at least half of their shortest bonds to their own crystal, and are bonded to the other: 1 O of Bi₂Ti₄O₁₁ (from Bi to Bi).", "The comparison with measurements had no search of the whole zone, and took every spin–orbit shift from r²SCAN, so it doesn't test how the edges of Bi₂Ti₄O₁₁ and BiCuS₂ are found here."]}, "run_times": ["structure search with the learned potential PET-MAD and D3 (166 atoms): 477 s on 16 vCPUs (AMD EPYC).", "r²SCAN+rVV10 potentials and edges of a bulk crystal in our DFT code, 2 runs (16 to 34 atoms): 9 to 15 s each on 16 vCPUs (AMD EPYC).", "HSE06 band edges of a bulk crystal in our DFT code, 2 runs (16 to 34 atoms): 8 to 14 s each on 60 vCPUs (AMD EPYC).", "r²SCAN+rVV10 relaxation of a slab in our DFT code, 3 runs (64 to 166 atoms): 104 to 1,247 s each on 16 vCPUs (Intel Xeon).", "r²SCAN+rVV10 single point of a slab in our DFT code, 3 runs (64 to 166 atoms): 62 to 393 s each on 16 vCPUs (Intel Xeon).", "HSE06 band edges of Bi₂Ti₄O₁₁, at listed points and over the zone, in our DFT code (34 atoms): 39 s on 16 vCPUs (AMD EPYC).", "HSE06 band edges of Bi₂Ti₄O₁₁ over the zone, without and with spin–orbit coupling, each started from r²SCAN, in our DFT code (34 atoms): 3,429 s on 16 vCPUs (Intel Xeon).", "HSE06 band edges of BiCuS₂, at listed points and over the zone, in our DFT code (16 atoms): 25 s on 16 vCPUs (AMD EPYC).", "HSE06 band edges of BiCuS₂ over the zone, without and with spin–orbit coupling, each started from r²SCAN, in our DFT code (16 atoms): 782 s on 16 vCPUs (Intel Xeon)."]}